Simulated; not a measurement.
{"material": "amorphous As₂₉Si₁₃Ge₅S₅₃", "family": "chalcogenide glasses", "design": {"Ge": 5, "As": 29, "Sb": 0, "Si": 13, "Ga": 0, "chalcogens": {"S": 100}}, "nominal_atomic_percent": {"As": 29, "Si": 13, "Ge": 5, "S": 53.0}, "method": "One small cell of this glass, which a learned potential quenched from the melt. r²SCAN-D3 in the DFT code relaxed the atoms without spin, in a cell whose volume the potential had set, and HSE06 was run on the result. A gap lies between a cell's highest filled and lowest empty levels at Γ. The gap without tail states leaves about four orbitals per hundred atoms out of each band. The formation energy is from the elements' crystals, with no correction. The quench is many orders of magnitude faster than any real melt's, and the glass has no hydrogen or pores, so a deposited film may be denser or lighter. This composition may crystallise or unmix when it is really melted. In tests r²SCAN-D3 lowered the potential's resting cells by 20 to 75 meV/atom, so the potential's structures are approximate.", "check_against_measurements": "None of these values has been checked against measurements.", "atoms_in_the_cell": {"As": 24, "Ge": 4, "S": 44, "Si": 11}, "shows_crystalline_order": false, "formation_energy_ev_per_atom": -0.283, "r2scan_gap_ev": 1.388, "r2scan_gap_without_tail_states_ev": 2.004, "hse06_gap_ev": 1.8, "hse06_gap_without_tail_states_ev": 2.568, "relaxation": {"converged": true, "steps": 37, "energy_change_ev": -2.191, "largest_force_left_ev_per_angstrom": 0.043}, "structure_from_the_learned_potential": {"cubic_cell_side_angstrom": 13.453, "positions_angstrom": {"As": [[2.407, 12.977, 9.653], [0.398, 11.919, 12.71], [12.707, 6.422, 0.286], [3.994, 1.199, 10.562], [3.446, 0.52, 4.49], [5.678, 4.3, 2.186], [12.999, 8.274, 3.428], [1.193, 3.243, 10.497], [10.16, 2.138, 7.317], [2.277, 1.937, 12.225], [5.458, 3.178, 4.418], [12.553, 7.278, 11.28], [1.079, 13.111, 1.32], [3.446, 9.476, 0.572], [2.954, 2.975, 4.548], [7.957, 5.361, 2.726], [7.469, 3.717, 7.41], [6.817, 13.258, 11.962], [1.996, 0.989, 7.667], [3.061, 2.856, 8.954], [3.523, 11.269, 2.329], [2.75, 11.044, 12.186], [9.372, 10.289, 3.026], [0.627, 0.472, 11.116]], "Ge": [[5.299, 11.253, 11.896], [4.009, 9.006, 9.587], [10.387, 4.799, 12.288], [12.035, 12.181, 4.945]], "S": [[3.595, 9.217, 7.382], [1.273, 11.298, 2.67], [13.121, 0.647, 4.399], [6.886, 7.849, 7.861], [3.906, 0.278, 6.7], [7.691, 5.922, 4.91], [4.332, 6.026, 2.688], [6.769, 0.057, 0.747], [11.622, 10.869, 3.153], [10.832, 6.028, 10.476], [5.664, 10.463, 9.844], [3.335, 13.095, 0.957], [5.627, 9.669, 13.444], [12.839, 8.482, 1.186], [5.554, 1.026, 3.784], [2.019, 5.727, 0.15], [10.044, 1.262, 1.311], [8.604, 3.42, 12.245], [2.415, 3.026, 2.35], [8.826, 9.315, 5.047], [5.447, 8.666, 4.67], [8.606, 12.405, 3.361], [12.833, 3.948, 5.812], [8.945, 10.81, 10.224], [4.499, 5.92, 6.922], [9.628, 4.333, 7.502], [11.141, 9.095, 8.198], [11.438, 6.736, 4.02], [10.424, 12.218, 6.494], [9.936, 1.933, 5.025], [12.248, 11.801, 9.513], [8.049, 1.608, 7.971], [11.864, 3.133, 12.565], [11.465, 9.201, 11.859], [12.14, 3.54, 2.704], [4.57, 6.946, 10.326], [6.733, 4.545, 9.427], [2.123, 9.46, 10.688], [7.606, 7.542, 2.142], [9.642, 11.466, 0.14], [1.234, 6.105, 3.651], [10.413, 6.217, 0.526], [10.278, 0.451, 11.189], [0.043, 11.029, 6.238]], "Si": [[9.005, 12.283, 11.747], [10.09, 1.947, 12.718], [5.137, 7.951, 6.641], [10.983, 10.166, 10.035], [8.756, 13.003, 1.344], [11.851, 11.02, 7.565], [7.419, 7.924, 4.227], [11.939, 2.446, 4.549], [12.797, 5.09, 4.004], [2.458, 5.159, 2.078], [5.717, 6.245, 8.674]]}}, "structure_relaxed_by_dft": {"cubic_cell_side_angstrom": 13.453, "positions_angstrom": {"As": [[1.572, 0.185, 8.735], [0.664, 11.96, 12.606], [12.662, 6.22, 0.23], [3.022, 0.615, 10.695], [3.899, 0.796, 4.723], [5.917, 4.46, 2.053], [13.382, 7.905, 3.291], [1.12, 3.619, 10.466], [10.256, 2.164, 7.386], [1.047, 1.528, 11.895], [5.818, 3.335, 4.257], [12.454, 7.128, 11.264], [1.153, 12.932, 1.322], [3.598, 9.379, 0.887], [3.317, 3.221, 4.349], [8.06, 5.553, 2.821], [7.564, 3.765, 7.393], [6.534, 13.289, 11.717], [2.524, 2.18, 7.618], [3.377, 2.948, 9.809], [3.693, 11.288, 2.486], [2.673, 10.761, 12.431], [9.512, 10.325, 3.03], [13.275, 1.624, 9.757]], "Ge": [[5.126, 11.257, 11.952], [3.955, 8.942, 9.631], [10.307, 4.599, 12.353], [12.147, 12.165, 5.182]], "S": [[3.465, 9.109, 7.448], [1.448, 11.143, 2.809], [13.381, 0.58, 4.917], [6.861, 7.975, 7.929], [4.518, 1.348, 6.864], [7.775, 6.117, 5.029], [4.455, 6.056, 2.73], [6.707, 0.413, 0.442], [11.616, 11.209, 3.236], [10.964, 5.635, 10.481], [5.42, 10.581, 9.859], [3.429, 13.153, 1.188], [5.665, 9.707, 0.052], [13.005, 8.267, 1.119], [5.909, 1.116, 3.751], [2.238, 5.852, 13.387], [10.0, 0.91, 1.353], [8.514, 3.273, 12.452], [2.726, 3.105, 2.141], [8.942, 9.462, 5.042], [5.494, 8.843, 4.784], [8.133, 12.136, 3.195], [12.936, 3.851, 5.85], [8.837, 10.825, 10.048], [4.616, 5.893, 6.899], [9.76, 4.359, 7.46], [10.918, 8.942, 8.198], [11.618, 6.629, 4.0], [10.538, 12.217, 6.706], [10.062, 1.822, 5.046], [12.322, 11.443, 9.682], [8.143, 1.643, 7.995], [11.782, 2.924, 12.694], [11.029, 8.84, 11.853], [12.274, 3.26, 2.742], [4.566, 6.903, 10.335], [6.888, 4.646, 9.413], [2.082, 9.383, 10.773], [7.653, 7.726, 2.212], [9.015, 11.216, 0.022], [1.236, 5.928, 3.511], [10.367, 6.058, 0.536], [10.137, 0.319, 11.271], [0.002, 10.73, 6.318]], "Si": [[8.703, 12.226, 11.63], [10.007, 1.765, 12.848], [5.119, 7.981, 6.683], [10.828, 9.962, 10.079], [8.45, 12.883, 1.222], [11.849, 10.817, 7.702], [7.465, 8.073, 4.304], [12.082, 2.268, 4.646], [12.832, 4.879, 3.989], [2.751, 5.191, 1.741], [5.76, 6.271, 8.679]]}}, "run_times": ["a learned potential's quench at 0.5 K/ps in LAMMPS, 4 melts to a run, 4 runs (400 atoms): 4,575 to 6,637 s each on 4 vCPUs (AMD EPYC, Intel Xeon).", "a learned potential's quench of 6 small cells in LAMMPS (83 atoms): 276 s on 4 vCPUs (AMD EPYC).", "r²SCAN-D3 relaxation, 6 runs (77 to 83 atoms): 72 to 190 s each on 16 vCPUs (AMD EPYC).", "r²SCAN-D3 single point, 6 runs (77 to 83 atoms): 7 to 17 s each on 16 vCPUs (AMD EPYC, Intel Xeon).", "HSE06 single point, 6 runs (77 to 83 atoms): 19 to 45 s each on 16 vCPUs (AMD EPYC, Intel Xeon)."]}